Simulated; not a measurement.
{"formula": "LiAgS4O14", "space_group": "P-1", "property": "orbital make-up of the electronic states", "method": {"name": "r²SCAN, with Löwdin's projections of the states", "program": "our DFT code", "known_error": "In our tests on 61 crystals, our DFT code and VASP agreed within 0.05 eV on a centre and 1 point on a share nine times in ten, but another choice of orbitals often changes a share by 10 to 60% of itself, and typically moves a centre by 0.1 eV, or by 0.3 for an early metal's d and 0.7 for a metal's p."}, "notes": ["Our DFT code projects the states on free atoms' orbitals, made orthogonal by Löwdin's method, and our own script averages over energy, so counts and shares are approximate.", "A shell's centre is the mean energy of the middle 80% of its filled states, over all its element's atoms, and its marks are the means around their 10% and 90% points. Its count includes its share of the bonds, so a formally empty shell has one too.", "Energies are from the valence-band top, and states are counted down to −12 eV. A shell may have gaps between its marks, so its centre is a mean and needn't be a level. Weight in a distant band can pull a mark far out, and the centre too.", "The shares of the highest filled and the lowest empty state are means over any states that are degenerate with them. Those within 0.3 eV can differ, since a flatter band nearby can outweigh that state.", "The rest of the states lies in shells that aren't named, such as most elements' outer s, or in no orbital, as between the atoms. Most metals' empty p shells aren't projected on, so their neighbours' counts and shares take in part of that weight.", "The remaining notes are on the crystal's structure and ground state.", "In our tests on oxides and fluorides of Cu or Ag that is beyond divalent, the gap in r²SCAN was typically 45 to 65% narrower than HSE06's, which may itself be too wide."], "caution": "Some of these results are doubtful; see the notes after them.", "values": {"filled_shells": {"Ag 4d": {"electrons_per_atom": 9.2, "centre_eV": -3.36, "lower_mark_eV": -6.2, "upper_mark_eV": -1.4}, "S 3p": {"electrons_per_atom": 1.3, "centre_eV": -6.07, "lower_mark_eV": -10.4, "upper_mark_eV": -2.6}, "O 2p": {"electrons_per_atom": 4.8, "centre_eV": -2.72, "lower_mark_eV": -6.9, "upper_mark_eV": -0.3}}, "shares_within_0.3_eV_of_the_valence_band_top_percent": {"O 2p": 96, "Ag 4d": 2, "the rest": 1}, "shares_within_0.3_eV_of_the_conduction_band_bottom_percent": {"O 2p": 62, "Ag 4d": 33, "S 3p": 1, "the rest": 4}, "shares_of_the_highest_filled_state_percent": {"O 2p": 97, "Ag 4d": 2, "the rest": 1}, "shares_of_the_lowest_empty_state_percent": {"O 2p": 61, "Ag 4d": 34, "S 3p": 1, "the rest": 4}}, "structure": {"cell": {"a": 5.386, "b": 6.636, "c": 8.478, "alpha": 107.56, "beta": 90.28, "gamma": 103.1}, "sites": [["Li", "1a", 0, 0, 0], ["Ag", "1g", 0, 0.5, 0.5], ["S", "2i", 0.1478, 0.3247, 0.7668], ["S", "2i", 0.4377, 0.7481, 0.773], ["O", "2i", 0.0568, 0.5829, 0.29], ["O", "2i", 0.0702, 0.2672, 0.9113], ["O", "2i", 0.2385, 0.1783, 0.6336], ["O", "2i", 0.2793, 0.8847, 0.8581], ["O", "2i", 0.2908, 0.1706, 0.2052], ["O", "2i", 0.364, 0.6539, 0.589], ["O", "2i", 0.3884, 0.54, 0.8414]], "relaxed_in": "r²SCAN", "starting_structure": "a guess, made by putting other elements into another crystal's structure, and relaxing or resizing it with learned potentials"}, "ground_state": {"method": "r²SCAN", "program": "our DFT code", "energy_above_hull_meV_per_atom": 10, "magnetic_order": "none"}, "notes_on_the_results": {"notes": ["What a shell has below the lowest energy that is counted, as in the 2s bands of N, O and F, is left out, so its count can be short. That limit may run through a band here, so the marks and centres of S 3p may depend on it."]}, "run_times": {"this_property": ["Our DFT code, r²SCAN single point with density of states (20 atoms, 60 k-points, 693-point k-mesh for the density of states): 40 s on 16 vCPUs (AMD EPYC)."]}}